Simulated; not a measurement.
{"formula": "Mg3Mn2Ga", "space_group": "Fd-3m", "property": "Bader charges", "method": {"name": "r²SCAN, with Bader's analysis of the density", "program": "our DFT code", "known_error": "In our tests on over 100 crystals, our DFT code's and VASP's mean charges of an element differed by 0.01 e in the median, and by about 0.3 e at most, in perchlorates, where our DFT code's match a calculation with all the electrons."}, "notes": ["Sites are numbered by element in the order of the structure's list, and are given only where an element's atoms differ by 0.05 e or more.", "A range is over the atoms of one site, which the magnetic order or its distortion makes unlike.", "A Bader charge is not an oxidation state: in a salt it's usually smaller, and in an alloy it also counts how the atoms share the space.", "Our own script averages the atoms' charges, and gives any maximum of the density on a bond between two like atoms of a non-metal or metalloid to those atoms.", "Electrons between the atoms, as in an electride, count as an atom's unless the density has a maximum there.", "The remaining notes are on the crystal's structure and ground state.", "r²SCAN can give a metal moments that are too large, or that the real one lacks, and can choose the wrong order.", "r²SCAN's large moments on Mn made several metals' volumes over 5% too large in our tests."], "caution": "The crystal's structure or ground state is in some doubt; see the notes after the results.", "values": {"mean_charges_e": {"Mg": 1.32, "Mn": -1.31, "Ga": -1.34}, "charges_of_unlike_sites_e": {"Ga": {"from": -1.42, "to": -1.31}}, "mean_basin_volumes_Å3": {"Mg": 9.2, "Mn": 29.5, "Ga": 24.3}}, "structure": {"origin_choice": 2, "cell": {"a": 12.109}, "sites": [["Mg", "48f", 0.4331, 0.125, 0.125], ["Mn", "32e", 0.2054, 0.2054, 0.2054], ["Ga", "16c", 0, 0, 0]], "relaxed_in": "r²SCAN", "starting_structure": "a guess, made by putting other elements into another crystal's structure, and relaxing or resizing it with learned potentials"}, "ground_state": {"method": "r²SCAN", "program": "our DFT code", "energy_above_hull_meV_per_atom": 0, "magnetic_order": "antiferromagnetic"}, "notes_on_the_results": {"notes": ["The remaining notes are on the crystal's structure and ground state.", "In its magnetic order, a distortion strains the crystal by up to 0.5% and shifts atoms by up to 0.03 Å, which is averaged out in the structure that is given."]}, "run_times": {"this_property": ["Our DFT code, r²SCAN single point with Bader charges (48 atoms, 108 k-points, spin-polarised): 1.9 min on 16 vCPUs (Intel Xeon)."]}}